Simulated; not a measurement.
{"material": "Fm-3m MgO(100) on P-4m2 AlInP₂(100) [zincblende (110)]", "family": "junctions of semiconductors and insulators", "design": {"substrate": "AlInP2", "film": "MgO", "fit": 1}, "method": "One abrupt interface between two stoichiometric slabs in vacuum, at 0 K, with the film strained to the substrate. Indices are on the axes of each space group's standard setting. Each crystal was relaxed beforehand in r²SCAN+rVV10 in VASP. The learned potential PET-MAD ranked its faces and endings, and with D3 chose the arrangement, and but for magnetic metals and some other magnets set the film's thinning and inner displacements and each slab's far face, which DFT holds as they are. r²SCAN+rVV10 in our DFT code (PAW, 480 eV, dipole correction) relaxed up to 6 Å on each side of the interface, and the same atoms of each slab alone, for up to three pairs of endings. The values are those of the pair with the highest work of separation less the cost of its two cuts, which is the potential's less what the bare slabs gain in DFT. Band edges are those of the unstrained bulk crystals in HSE06, plus any spin–orbit shift from r²SCAN in VASP, lined up by the atoms' potentials in each slab's middle, and followed to the interface along any field there.", "check_against_measurements": {"summary": "The valence offsets were compared with published measurements on 103 pairs, whatever face was measured, and the conduction offsets on 40, many of them derived from measured gaps. They were 0.91 and 0.93 eV off (root mean square). Half of the valence offsets were within 0.38 eV, but 19 missed by over 1 eV, and the worst by 3.9 eV. Sorted afterwards, those with a face that is said to be made neutral by a partly filled plane, or with a warning of a field, did no better than predicting no change, and those with a gap of over 6 eV were about 1.2 eV off. The work and the dipole are unchecked. About a fifth of the library was added after this comparison: most of its magnets, ordered alloys and semimetals, every crystal of over 24 atoms, and those with Pr, Nd or a noble gas.", "properties": {"valence offset": {"bar": "missed, with a mean error in a change of 0.92 eV, against a bar of 0.35 and 1.76 for predicting no change", "least_change_taken_as_resolved": "0.95 eV"}, "conduction offset": {"bar": "missed, with a mean error in a change of 0.70 eV, against a bar of 0.35 and 1.42 for predicting no change", "least_change_taken_as_resolved": "0.95 eV"}}}, "known_limit": "Our DFT code often warns that a k-mesh, which is shifted off Γ, lacks the crystal's symmetry. For 107 bulk crystals with that warning, the HSE06 gaps were within 0.1 eV of VASP's. Its effect on the slabs is untested.", "warnings": ["Under this face, AlInP₂'s ordered cell has planes with unlike shares of In and Al, where a random alloy's are alike. So its bare levels and the values belong to this ordering and ending, and needn't be the alloy's.", "AlInP₂ is a small ordered cell, which stands for a crystal whose mixed atoms are usually disordered. Its gap and band edges may differ from a random one's by a few tenths of an eV.", "Nothing tests how far the two crystals would react in time, or whether this interface could be grown. Other faces, endings or oxygen contents can give very different values."], "substrate": {"formula": "AlInP2", "space_group": "P-4m2", "lattice_lengths_A": [4.0, 4.0, 5.688], "face": "(100)", "cells_in_the_ending": 1, "outer_planes_before_relaxing": "AlP, InP at 2.0 Å", "on_the_relaxed_bare_face": "each element's outermost atom lies at a depth of 0.0 Å for P, 0.7 Å for Al and 2.1 Å for In", "hse06_gap_eV": 2.19, "r2scan_rvv10_gap_without_spin_orbit_coupling_eV": 1.84, "spin_orbit_coupling_included": true, "bare_ionisation_energy_eV": 5.96, "bare_electron_affinity_eV": 3.77}, "film": {"formula": "MgO", "space_group": "Fm-3m", "lattice_lengths_A": [4.185, 4.185, 4.185], "face": "(100)", "cells_in_the_ending": 1, "outer_planes_before_relaxing": "MgO, MgO at 2.1 Å", "on_the_relaxed_bare_face": "each element's outermost atom lies at a depth of 0.0 Å for O and 0.0 Å for Mg", "note": "The lattice lengths are the unstrained crystal's, and the bare levels the strained film's.", "hse06_gap_eV": 6.69, "r2scan_rvv10_gap_without_spin_orbit_coupling_eV": 5.78, "spin_orbit_coupling_included": false, "bare_ionisation_energy_eV": 6.25, "bare_electron_affinity_eV": -0.44}, "fit": "8 cells of MgO(100) on 3 of AlInP₂(100), with [011] along [001], in 68.2 Å² and 204 atoms; the film is strained by +1.4% and −3.9% in the plane and +0.8% along its normal", "values": {"valence_offset_eV": -2.84, "conduction_offset_eV": 1.67, "work_of_separation_J_per_m2": 0.55, "shortest_distance_across_A": 1.87, "interface_dipole_eV": -2.54, "alignment": "straddling (type I), with the lower conduction edge in AlInP₂ and the higher valence edge in AlInP₂"}, "standard_errors": {}, "definitions": {"valence_offset_eV": "The film's valence edge less the substrate's.", "conduction_offset_eV": "The film's conduction edge less the substrate's.", "work_of_separation_J_per_m2": "The energy to part the interface into two relaxed slabs, with the film still strained.", "shortest_distance_across_A": "The shortest distance between an atom of the substrate and one of the film.", "interface_dipole_eV": "How far joining raises the film's levels against the substrate's, from where a common vacuum level puts them."}, "search": ["the learned potential PET-MAD, with D3's dispersion, relaxed 32 placings of 2 pairs of endings, and has a work of separation of 0.60 J/m² for this one", "AlInP₂ ends, before relaxing and in one cell of its face, in AlP, InP at 2.0 Å", "MgO ends, before relaxing and in one cell of its face, in MgO, MgO at 2.1 Å", "AlInP₂'s indices are on its ordered cell's axes, and its (100) is the (110) face of its parent zincblende"], "other_endings": ["in the same DFT with AlInP₂ ending in InP, AlP at 2.0 Å, which ranks 0.14 J/m² behind: valence offset −2.04 eV, conduction offset +2.46 eV, dipole −1.57 eV and work of separation 0.41 J/m², with a bare ionisation energy of 5.78 eV for AlInP₂ and O–In nearest across (its joined cell's furthest atom, of In, moved 0.54 Å)"], "bonding": "shortest distance across 1.87 Å (O–Al, the film's atom first); contacts within 1.17 times their covalent radii and 0.7 Å of both atoms' shortest: O–Al 2.9 per nm² at 1.87 Å, Mg–P 4.4 per nm² at 2.58–2.70 Å", "structure": {"cell_A": [[0.0, 5.688, 0.0], [-11.999, 0.0, 0.0], [0.0, 0.0, 51.2]], "symbols": "In P Al P In P Al P In P Al P In P Al P In P Al P In P Al P In P Al P In P Al P In P Al P In P Al P In P Al P In P Al P In P Al P In P Al P In P Al P Mg O Mg O Mg O Mg O Mg O Mg O Mg O Mg O Mg O Mg O Mg O Mg O Mg O Mg O Mg O Mg O Mg O Mg O Mg O Mg O Mg O Mg O Mg O Mg O Mg O Mg O Mg O Mg O Mg O Mg O Mg O Mg O Mg O Mg O Mg O Mg O Mg O Mg O Mg O Mg O Mg O Mg O Mg O Mg O Mg O Mg O Mg O Mg O Mg O Mg O Mg O Mg O Mg O Mg O Mg O Mg O Mg O Mg O Mg O Mg O Mg O Mg O Mg O Mg O Mg O Mg O Mg O Mg O Mg O Mg O Mg O Mg O", "substrate_atoms": 60, "positions_from_the_learned_potential_A": [[-8.01, 5.27, 7.33], [-6.0, 3.94, 6.75], [-6.0, 2.82, 8.84], [-8.0, 1.53, 8.89], [-8.0, 5.67, 10.93], [-6.0, 4.11, 10.88], [-6.0, 2.84, 12.9], [-8.0, 1.55, 12.9], [-8.0, 0.0, 14.9], [-6.0, 4.14, 14.9], [-6.0, 2.84, 16.9], [-8.0, 1.55, 16.9], [-8.0, 0.0, 18.9], [-6.0, 4.14, 18.9], [-5.98, 2.84, 20.9], [-8.0, 1.58, 20.86], [-8.0, 5.62, 22.75], [-6.04, 4.09, 22.95], [-6.15, 2.72, 24.93], [-8.01, 1.26, 24.84], [-4.01, 5.27, 7.33], [-2.0, 3.94, 6.75], [-2.0, 2.82, 8.84], [-4.0, 1.53, 8.89], [-4.0, 5.67, 10.93], [-2.0, 4.11, 10.88], [-2.0, 2.84, 12.9], [-4.0, 1.55, 12.9], [-4.0, 0.0, 14.9], [-2.0, 4.14, 14.9], [-2.0, 2.84, 16.9], [-4.0, 1.55, 16.9], [-4.0, 0.0, 18.9], [-2.0, 4.14, 18.9], [-2.0, 2.84, 20.86], [-4.0, 1.53, 20.91], [-4.11, 0.01, 22.95], [-2.0, 4.27, 22.77], [-2.01, 2.56, 24.3], [-4.02, 1.58, 24.92], [-0.01, 5.27, 7.33], [-10.0, 3.94, 6.75], [-10.0, 2.82, 8.84], [-0.0, 1.53, 8.89], [-12.0, 5.67, 10.93], [-10.0, 4.11, 10.88], [-10.0, 2.84, 12.9], [0.0, 1.55, 12.9], [0.0, 0.0, 14.9], [-10.0, 4.14, 14.9], [-10.0, 2.84, 16.9], [0.0, 1.55, 16.9], [0.0, 0.0, 18.9], [-10.0, 4.14, 18.9], [-10.02, 2.84, 20.91], [-12.0, 1.53, 20.91], [-11.9, 0.01, 22.95], [-9.97, 4.09, 22.95], [-9.86, 2.72, 24.93], [-11.99, 1.58, 24.93], [-2.0, 4.61, 44.44], [-0.5, 0.34, 44.45], [-0.5, 0.34, 42.33], [-2.0, 4.61, 42.32], [-11.0, 1.76, 40.23], [-0.5, 0.34, 40.21], [-0.5, 0.34, 38.12], [-11.0, 4.61, 38.12], [-2.0, 4.61, 36.01], [-0.5, 0.34, 36.01], [-0.5, 0.34, 33.9], [-2.0, 1.76, 33.9], [-2.0, 4.6, 31.79], [-0.49, 0.34, 31.81], [-0.5, 0.33, 29.7], [-2.0, 4.59, 29.77], [-2.0, 4.58, 27.67], [-0.56, 0.29, 27.71], [-11.0, 4.61, 44.44], [-9.5, 0.34, 44.45], [-9.5, 0.34, 42.33], [-11.0, 4.61, 42.32], [-8.0, 1.76, 40.23], [-9.5, 0.34, 40.21], [-9.5, 0.34, 38.12], [-8.0, 4.61, 38.12], [-11.0, 4.61, 36.01], [-9.5, 0.34, 36.01], [-9.5, 0.34, 33.9], [-11.0, 1.76, 33.9], [-11.0, 4.61, 31.78], [-9.49, 0.35, 31.78], [-9.48, 0.34, 29.57], [-10.96, 4.58, 29.67], [-11.08, 4.63, 27.49], [-9.56, 0.36, 27.55], [-8.0, 4.61, 44.44], [-6.5, 0.34, 44.45], [-6.5, 0.34, 42.33], [-8.0, 4.61, 42.32], [-5.0, 1.76, 40.23], [-6.5, 0.34, 40.21], [-6.5, 0.34, 38.12], [-5.0, 4.61, 38.12], [-8.0, 4.61, 36.01], [-6.5, 0.34, 36.01], [-6.5, 0.34, 33.9], [-8.0, 1.76, 33.9], [-8.0, 4.63, 31.78], [-6.52, 0.35, 31.78], [-6.52, 0.34, 29.57], [-8.0, 4.59, 29.67], [-8.0, 4.82, 26.91], [-6.45, 0.36, 27.55], [-5.0, 4.61, 44.44], [-3.5, 0.34, 44.45], [-3.5, 0.34, 42.33], [-5.0, 4.61, 42.32], [-2.0, 1.76, 40.23], [-3.5, 0.34, 40.21], [-3.5, 0.34, 38.12], [-2.0, 4.61, 38.12], [-5.0, 4.61, 36.01], [-3.5, 0.34, 36.01], [-3.5, 0.34, 33.9], [-5.0, 1.76, 33.9], [-5.01, 4.61, 31.78], [-3.52, 0.34, 31.81], [-3.51, 0.33, 29.7], [-5.05, 4.58, 29.67], [-4.93, 4.63, 27.48], [-3.45, 0.29, 27.71], [-2.0, 1.76, 44.44], [-0.5, 3.19, 44.45], [-0.5, 3.19, 42.33], [-2.0, 1.76, 42.32], [-11.0, 4.61, 40.23], [-0.5, 3.19, 40.21], [-0.5, 3.19, 38.12], [-11.0, 1.76, 38.12], [-2.0, 1.76, 36.01], [-0.5, 3.19, 36.01], [-0.5, 3.19, 33.9], [-2.0, 4.61, 33.9], [-2.0, 1.76, 31.79], [-0.48, 3.18, 31.81], [-0.5, 3.17, 29.68], [-2.0, 1.76, 29.74], [-2.0, 1.73, 27.55], [-0.52, 3.18, 27.63], [-11.0, 1.76, 44.44], [-9.5, 3.19, 44.45], [-9.5, 3.19, 42.33], [-11.0, 1.76, 42.32], [-8.0, 4.61, 40.23], [-9.5, 3.19, 40.21], [-9.5, 3.19, 38.12], [-8.0, 1.76, 38.12], [-11.0, 1.76, 36.01], [-9.5, 3.19, 36.01], [-9.5, 3.19, 33.9], [-11.0, 4.61, 33.9], [-11.0, 1.76, 31.78], [-9.49, 3.18, 31.81], [-9.49, 3.2, 29.77], [-10.96, 1.78, 29.66], [-11.15, 1.69, 27.45], [-9.61, 3.29, 26.72], [-8.0, 1.76, 44.44], [-6.5, 3.19, 44.45], [-6.5, 3.19, 42.33], [-8.0, 1.76, 42.32], [-5.0, 4.61, 40.23], [-6.5, 3.19, 40.21], [-6.5, 3.19, 38.12], [-5.0, 1.76, 38.12], [-8.0, 1.76, 36.01], [-6.5, 3.19, 36.01], [-6.5, 3.19, 33.9], [-8.0, 4.61, 33.9], [-8.0, 1.75, 31.8], [-6.52, 3.18, 31.81], [-6.52, 3.2, 29.77], [-8.0, 1.84, 29.52], [-8.01, 1.76, 27.34], [-6.4, 3.29, 26.71], [-5.0, 1.76, 44.44], [-3.5, 3.19, 44.45], [-3.5, 3.19, 42.33], [-5.0, 1.76, 42.32], [-2.0, 4.61, 40.23], [-3.5, 3.19, 40.21], [-3.5, 3.19, 38.12], [-2.0, 1.76, 38.12], [-5.0, 1.76, 36.01], [-3.5, 3.19, 36.01], [-3.5, 3.19, 33.9], [-5.0, 4.61, 33.9], [-5.01, 1.76, 31.78], [-3.52, 3.18, 31.81], [-3.51, 3.17, 29.68], [-5.05, 1.79, 29.66], [-4.86, 1.7, 27.45], [-3.49, 3.19, 27.63]], "relaxed_positions_A": [[-8.01, 5.27, 7.33], [-6.0, 3.94, 6.75], [-6.0, 2.82, 8.84], [-8.0, 1.53, 8.89], [-8.0, 5.67, 10.93], [-6.0, 4.11, 10.88], [-6.0, 2.84, 12.9], [-8.0, 1.55, 12.9], [-8.0, 0.0, 14.9], [-6.0, 4.14, 14.9], [-6.0, 2.84, 16.9], [-8.0, 1.55, 16.9], [-8.0, 0.0, 18.9], [-6.0, 4.14, 18.9], [-5.98, 2.85, 20.91], [-8.0, 1.58, 20.86], [-8.0, 5.63, 22.76], [-6.03, 4.08, 22.97], [-6.15, 2.7, 24.96], [-8.0, 1.26, 24.85], [-4.01, 5.27, 7.33], [-2.0, 3.94, 6.75], [-2.0, 2.82, 8.84], [-4.0, 1.53, 8.89], [-4.0, 5.67, 10.93], [-2.0, 4.11, 10.88], [-2.0, 2.84, 12.9], [-4.0, 1.55, 12.9], [-4.0, 0.0, 14.9], [-2.0, 4.14, 14.9], [-2.0, 2.84, 16.9], [-4.0, 1.55, 16.9], [-4.0, 0.0, 18.9], [-2.0, 4.14, 18.9], [-2.0, 2.83, 20.87], [-4.0, 1.53, 20.91], [-4.11, 0.01, 22.96], [-2.0, 4.26, 22.79], [-2.0, 2.55, 24.33], [-4.02, 1.58, 24.93], [-0.01, 5.27, 7.33], [-10.0, 3.94, 6.75], [-10.0, 2.82, 8.84], [-0.0, 1.53, 8.89], [-12.0, 5.67, 10.93], [-10.0, 4.11, 10.88], [-10.0, 2.84, 12.9], [0.0, 1.55, 12.9], [0.0, 0.0, 14.9], [-10.0, 4.14, 14.9], [-10.0, 2.84, 16.9], [0.0, 1.55, 16.9], [0.0, 0.0, 18.9], [-10.0, 4.14, 18.9], [-10.02, 2.85, 20.91], [-12.0, 1.53, 20.91], [-11.9, 0.01, 22.96], [-9.97, 4.08, 22.97], [-9.86, 2.7, 24.96], [-11.98, 1.58, 24.93], [-2.01, 4.61, 44.49], [-0.51, 0.34, 44.51], [-0.51, 0.34, 42.39], [-2.01, 4.61, 42.37], [-11.0, 1.77, 40.29], [-0.5, 0.34, 40.27], [-0.5, 0.34, 38.17], [-11.0, 4.61, 38.17], [-2.0, 4.61, 36.06], [-0.5, 0.34, 36.06], [-0.5, 0.34, 33.95], [-2.0, 1.77, 33.95], [-2.0, 4.6, 31.84], [-0.49, 0.34, 31.84], [-0.5, 0.34, 29.74], [-2.0, 4.59, 29.8], [-2.0, 4.59, 27.7], [-0.55, 0.29, 27.74], [-11.01, 4.61, 44.49], [-9.5, 0.34, 44.51], [-9.51, 0.34, 42.39], [-11.0, 4.61, 42.37], [-8.0, 1.77, 40.29], [-9.5, 0.34, 40.27], [-9.5, 0.34, 38.17], [-8.0, 4.61, 38.17], [-11.0, 4.61, 36.06], [-9.5, 0.34, 36.06], [-9.5, 0.34, 33.95], [-11.0, 1.77, 33.95], [-11.0, 4.62, 31.83], [-9.49, 0.35, 31.81], [-9.48, 0.34, 29.61], [-10.96, 4.58, 29.7], [-11.08, 4.64, 27.53], [-9.55, 0.37, 27.58], [-8.01, 4.61, 44.49], [-6.5, 0.34, 44.51], [-6.51, 0.34, 42.39], [-8.01, 4.61, 42.37], [-5.0, 1.77, 40.29], [-6.5, 0.34, 40.27], [-6.5, 0.34, 38.17], [-5.0, 4.61, 38.17], [-8.0, 4.61, 36.06], [-6.5, 0.34, 36.06], [-6.5, 0.34, 33.95], [-8.0, 1.77, 33.95], [-8.0, 4.63, 31.84], [-6.52, 0.35, 31.81], [-6.52, 0.34, 29.61], [-8.0, 4.59, 29.69], [-8.0, 4.83, 26.95], [-6.45, 0.37, 27.58], [-5.01, 4.61, 44.49], [-3.51, 0.34, 44.51], [-3.51, 0.34, 42.39], [-5.01, 4.61, 42.37], [-2.01, 1.77, 40.29], [-3.5, 0.34, 40.27], [-3.5, 0.34, 38.17], [-2.0, 4.61, 38.17], [-5.0, 4.61, 36.06], [-3.5, 0.34, 36.06], [-3.5, 0.34, 33.95], [-5.0, 1.77, 33.95], [-5.01, 4.62, 31.83], [-3.52, 0.34, 31.84], [-3.51, 0.34, 29.74], [-5.05, 4.58, 29.7], [-4.93, 4.64, 27.53], [-3.46, 0.29, 27.74], [-2.01, 1.77, 44.49], [-0.51, 3.19, 44.51], [-0.51, 3.19, 42.39], [-2.01, 1.77, 42.37], [-11.0, 4.61, 40.29], [-0.5, 3.19, 40.27], [-0.5, 3.19, 38.17], [-11.0, 1.77, 38.17], [-2.0, 1.77, 36.06], [-0.5, 3.19, 36.06], [-0.5, 3.19, 33.95], [-2.0, 4.61, 33.95], [-2.0, 1.77, 31.83], [-0.48, 3.18, 31.85], [-0.5, 3.18, 29.72], [-2.0, 1.76, 29.77], [-2.0, 1.73, 27.61], [-0.52, 3.19, 27.65], [-11.01, 1.77, 44.49], [-9.5, 3.19, 44.51], [-9.51, 3.19, 42.39], [-11.0, 1.77, 42.37], [-8.0, 4.61, 40.29], [-9.5, 3.19, 40.27], [-9.5, 3.19, 38.17], [-8.0, 1.77, 38.17], [-11.0, 1.77, 36.06], [-9.5, 3.19, 36.06], [-9.5, 3.19, 33.95], [-11.0, 4.61, 33.95], [-11.0, 1.76, 31.83], [-9.49, 3.19, 31.85], [-9.49, 3.21, 29.82], [-10.96, 1.79, 29.69], [-11.15, 1.7, 27.5], [-9.6, 3.3, 26.71], [-8.01, 1.77, 44.49], [-6.5, 3.19, 44.51], [-6.51, 3.19, 42.39], [-8.01, 1.77, 42.37], [-5.0, 4.61, 40.29], [-6.5, 3.19, 40.27], [-6.5, 3.19, 38.17], [-5.0, 1.77, 38.17], [-8.0, 1.77, 36.06], [-6.5, 3.19, 36.06], [-6.5, 3.19, 33.95], [-8.0, 4.61, 33.95], [-8.0, 1.76, 31.86], [-6.52, 3.19, 31.85], [-6.52, 3.21, 29.82], [-8.0, 1.84, 29.54], [-8.0, 1.76, 27.39], [-6.4, 3.3, 26.71], [-5.01, 1.77, 44.49], [-3.51, 3.19, 44.51], [-3.51, 3.19, 42.39], [-5.01, 1.77, 42.37], [-2.01, 4.61, 40.29], [-3.5, 3.19, 40.27], [-3.5, 3.19, 38.17], [-2.0, 1.77, 38.17], [-5.0, 1.77, 36.06], [-3.5, 3.19, 36.06], [-3.5, 3.19, 33.95], [-5.0, 4.61, 33.95], [-5.01, 1.76, 31.83], [-3.52, 3.18, 31.85], [-3.51, 3.18, 29.72], [-5.05, 1.79, 29.69], [-4.86, 1.7, 27.5], [-3.49, 3.19, 27.65]], "largest_force_eV_per_A": 0.063}, "run_times": ["structure search with the learned potential PET-MAD and D3 (204 atoms): 255 s on 16 vCPUs (AMD EPYC).", "r²SCAN+rVV10 potentials and edges of a bulk crystal in our DFT code, 2 runs (2 to 4 atoms): 5 to 6 s each on 16 vCPUs (AMD EPYC, Intel Xeon).", "HSE06 band edges of a bulk crystal in our DFT code, 2 runs (2 to 4 atoms): 4 to 7 s each on 16 vCPUs (AMD EPYC).", "r²SCAN+rVV10 relaxation of a slab in our DFT code, 5 runs (60 to 204 atoms): 41 to 1,467 s each on 16 vCPUs (AMD EPYC).", "r²SCAN+rVV10 single point of a slab in our DFT code, 5 runs (60 to 204 atoms): 26 to 478 s each on 16 vCPUs (AMD EPYC, Intel Xeon)."]}